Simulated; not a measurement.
{"title": "Ordered monolayers of R–SH (R = undec-10-enyl) on bare RuAl(110)", "method": "Plane-wave PAW DFT in VASP 6.6.1, at 0 K with no vibrations. rev-vdW-DF2 relaxed the structures, and r²SCAN+rVV10, optB88-vdW and BEEF-vdW are single points on those. The three vdW-DFs use VASP's recommended PAW datasets at 500 eV, and r²SCAN+rVV10 harder ones at 600 eV. The single points have real-space projectors, a dipole correction and on a metal a finer mesh of k-points than the relaxations. Smearing is Gaussian, of 0.15 eV on a metal and otherwise 0.03, and energies are extrapolated to none. At each density, rigid molecules with extended chains were packed from random starts, the learned potential PET-MAD-S with D3 relaxed and varied the best of those, and DFT relaxed the lowest few. The free molecule is the lowest of up to four conformers, with its chain extended. Where a layer seemed to lie too high it had a further start, which was built from a like layer with another tail or on a like face, or came from a longer search on the potential.", "known_errors": "This kind of calculation missed our marks against measured monolayers, each of which was compared at its measured density, or else at the one with the lowest energy per molecule. For 33 layers the change of work function was off by 0.5 to 0.6 eV (69 to 87%, by the functional), mostly too negative, which is about as poor as guessing one value. Only 8 of those were measured from a clean face, and there rev-vdW-DF2 was off by 0.4 eV (56%). The tilts of 22 were off by 23° (109%), mostly too large. The thicknesses of 13 were off by 18%, and the densities of 18 by 19%, both mostly too small. The energies are unchecked. A second, harder search of 55 random layers found a packing over 0.1 eV lower for 3 of them, by up to 0.3 eV (16%). It moved their changes of work function, which depend strongly on the packing, by about 0.14 eV (12%) on average, and by up to 1.6 eV. Finer k-points moved 16 layers' energies by at most 0.02 eV (0.3% on average). The layer is a perfect crystal with at most three molecules in its cell, on a flat face. So small a cell can space the heads unevenly, which overstates a layer's crowding. A real layer has disordered chains, domains and pinholes, and may rebuild the face, as thiolates do on Cu, Ag and Au by binding adatoms. The search started from the stated form of the head, with acidic protons free to move, so another form may be lower. No barrier to forming the layer, or to its falling apart, was calculated. The energies leave out the entropy that a gas loses on binding, and any solvent, so they don't by themselves say which density forms. ", "face": {"name": "bare RuAl(110)", "made": "The slab was cut from the bulk crystal, with 4 atomic layers. The lowest 2 are held at the bulk's places. It keeps the lattice constants of r²SCAN+rVV10, and was relaxed again in each layer's own cell.", "caveat": "In r²SCAN+rVV10 this slab is slightly lower with weak magnetic moments, which may be an artefact of the functional."}, "molecule": {"formula": "C₁₁H₂₂S", "smiles": "SCCCCCCCCCC=C", "R": "undec-10-enyl"}, "equation": "R–SH → RS* + ½ H₂", "notation": "* marks what is on the face, and a negative energy is downhill from the clean face and the gas. A tilt is from the face's normal, and the thickness runs from the clean face's highest atom to each molecule's highest, both other than H, and is averaged over the cell's molecules. The change of work function is that of the vacuum level over the face, against that under the slab.", "layers": [{"molecules_per_nm²": 5.32, "area_per_molecule_Å²": 18.8, "molecules_in_the_cell": 2, "k_points": "6×8", "energy_of_the_equation_per_molecule_eV": {"rev-vdW-DF2": -2.8, "r²SCAN+rVV10": -2.93, "optB88-vdW": -3.1, "BEEF-vdW": -2.18}, "energy_per_area_in_rev-vdW-DF2_eV_per_nm²": -14.9, "change_of_work_function_eV": {"rev-vdW-DF2": -1.09, "r²SCAN+rVV10": -1.08, "optB88-vdW": -1.05, "BEEF-vdW": -0.95}, "work_function_of_the_clean_slab_eV": {"rev-vdW-DF2": 4.94, "r²SCAN+rVV10": 4.81, "optB88-vdW": 4.91, "BEEF-vdW": 4.91}, "tilt_of_each_tail_degrees": [26, 24], "thickness_Å": 14.7, "gauche_bonds_within_the_cell's_tails": 0, "each_molecule's_bonds_to_the_face_Å": ["S–Ru 2.32, S–Ru 2.41", "S–Ru 2.28, S–Ru 2.38"], "packings_relaxed_with_the_potential": 80, "DFT's_other_packings_above_it_eV_per_molecule": [0.15, 0.19]}, {"molecules_per_nm²": 3.99, "area_per_molecule_Å²": 25.1, "molecules_in_the_cell": 1, "k_points": "9×9", "energy_of_the_equation_per_molecule_eV": {"rev-vdW-DF2": -3.01, "r²SCAN+rVV10": -3.13, "optB88-vdW": -3.26, "BEEF-vdW": -2.48}, "energy_per_area_in_rev-vdW-DF2_eV_per_nm²": -12.0, "change_of_work_function_eV": {"rev-vdW-DF2": -0.95, "r²SCAN+rVV10": -0.96, "optB88-vdW": -0.91, "BEEF-vdW": -0.84}, "work_function_of_the_clean_slab_eV": {"rev-vdW-DF2": 4.97, "r²SCAN+rVV10": 4.81, "optB88-vdW": 4.92, "BEEF-vdW": 4.91}, "tilt_of_each_tail_degrees": [44], "thickness_Å": 11.8, "gauche_bonds_within_the_cell's_tails": 0, "each_molecule's_bonds_to_the_face_Å": ["S–Ru 2.34, S–Ru 2.34"], "packings_relaxed_with_the_potential": 73, "DFT's_other_packings_above_it_eV_per_molecule": [0.16, 0.36]}, {"molecules_per_nm²": 3.19, "area_per_molecule_Å²": 31.3, "molecules_in_the_cell": 2, "k_points": "4×8", "energy_of_the_equation_per_molecule_eV": {"rev-vdW-DF2": -2.88, "r²SCAN+rVV10": -3.0, "optB88-vdW": -3.11, "BEEF-vdW": -2.35}, "energy_per_area_in_rev-vdW-DF2_eV_per_nm²": -9.2, "change_of_work_function_eV": {"rev-vdW-DF2": -0.93, "r²SCAN+rVV10": -0.95, "optB88-vdW": -0.91, "BEEF-vdW": -0.83}, "work_function_of_the_clean_slab_eV": {"rev-vdW-DF2": 4.97, "r²SCAN+rVV10": 4.82, "optB88-vdW": 4.92, "BEEF-vdW": 4.91}, "tilt_of_each_tail_degrees": [53, 56], "thickness_Å": 10.4, "gauche_bonds_within_the_cell's_tails": 0, "each_molecule's_bonds_to_the_face_Å": ["S–Ru 2.32, S–Ru 2.34", "S–Ru 2.32, S–Ru 2.33"], "packings_relaxed_with_the_potential": 80, "DFT's_other_packings_above_it_eV_per_molecule": [0.07, 0.07, 0.08]}], "between_the_densities": {"molecules_per_nm²_with_the_lowest_energy_per_molecule": {"rev-vdW-DF2": 3.99, "r²SCAN+rVV10": 3.99, "optB88-vdW": 3.99, "BEEF-vdW": 3.99}, "one_density_is_within_0.05_eV_of_the_lowest_in_every_method": true, "energy_of_each_added_molecule_eV": {"from 3.19 to 3.99 per nm²": {"rev-vdW-DF2": -3.5, "r²SCAN+rVV10": -3.7, "optB88-vdW": -3.9, "BEEF-vdW": -3.0}, "from 3.99 to 5.32 per nm²": {"rev-vdW-DF2": -2.2, "r²SCAN+rVV10": -2.3, "optB88-vdW": -2.6, "BEEF-vdW": -1.3}}, "note": "An added molecule's energy is a small difference between two layers, which magnifies their errors several times."}, "structure_of_one_layer": {"molecules_per_nm²": 5.32, "cell_Å": [[-5.954, 4.21, 0.0], [-2.977, -4.21, 0.0], [0.0, 0.0, 42.0]], "atoms_Å": ["Ru -2.98 2.10 1.00 held", "Al -1.49 0.00 1.00 held", "Ru -2.98 0.00 3.10 held", "Al -4.47 -2.10 3.10 held", "Ru -2.98 2.11 5.20", "Al -4.46 0.01 5.18", "Ru -5.99 -0.04 7.38", "Al -4.48 2.03 7.29", "Ru -2.98 -2.10 1.00 held", "Al -7.44 0.00 1.00 held", "Ru 0.00 0.00 3.10 held", "Al -1.49 -2.10 3.10 held", "Ru -2.98 -2.11 5.21", "Al -1.48 0.01 5.25", "Ru -2.94 0.01 7.38", "Al -4.44 -2.04 7.29", "Ru -5.95 2.10 1.00 held", "Al -4.47 0.00 1.00 held", "Ru -5.95 0.00 3.10 held", "Al -4.47 2.10 3.10 held", "Ru -5.96 2.11 5.22", "Al -7.46 -0.01 5.24", "Ru -3.00 -4.26 7.70", "Al -1.50 -2.13 7.24", "S -1.75 0.20 9.37", "C -2.14 -1.19 10.54", "C -3.06 -0.68 11.65", "C -3.38 -1.77 12.68", "C -4.20 -1.25 13.87", "C -4.49 -2.31 14.94", "C -5.27 -1.74 16.13", "C -5.57 -2.77 17.22", "C -6.34 -2.18 18.40", "C -6.68 -3.20 19.49", "C -7.45 -2.62 20.63", "C -7.06 -2.63 21.91", "H -2.63 -1.99 9.98", "H -1.19 -1.57 10.95", "H -2.58 0.18 12.17", "H -3.99 -0.30 11.20", "H -3.92 -2.59 12.17", "H -2.44 -2.22 13.05", "H -3.66 -0.41 14.33", "H -5.16 -0.83 13.50", "H -3.53 -2.74 15.29", "H -5.05 -3.15 14.49", "H -4.70 -0.90 16.57", "H -6.22 -1.30 15.77", "H -6.15 -3.61 16.79", "H -4.63 -3.21 17.58", "H -7.28 -1.71 18.04", "H -5.75 -1.35 18.86", "H -7.27 -4.02 19.02", "H -5.75 -3.67 19.87", "H -8.40 -2.13 20.37", "H -6.12 -3.11 22.21", "H -7.66 -2.17 22.70", "S -7.20 -0.04 9.31", "C -7.21 -1.44 10.52", "C -7.70 -0.87 11.85", "C -7.98 -1.93 12.91", "C -8.70 -1.34 14.12", "C -9.04 -2.38 15.20", "C -9.82 -1.78 16.37", "C -10.16 -2.80 17.45", "C -10.91 -2.19 18.63", "C -11.27 -3.20 19.73", "C -11.97 -2.56 20.89", "C -11.52 -2.59 22.15", "H -7.87 -2.24 10.14", "H -6.18 -1.84 10.58", "H -6.97 -0.14 12.23", "H -8.63 -0.29 11.67", "H -8.60 -2.74 12.47", "H -7.04 -2.41 13.23", "H -8.09 -0.54 14.57", "H -9.64 -0.86 13.78", "H -8.11 -2.84 15.57", "H -9.62 -3.20 14.74", "H -9.24 -0.96 16.81", "H -10.75 -1.32 15.99", "H -10.77 -3.62 17.01", "H -9.23 -3.28 17.82", "H -11.84 -1.70 18.27", "H -10.30 -1.38 19.07", "H -11.91 -3.98 19.28", "H -10.35 -3.71 20.08", "H -12.90 -2.03 20.67", "H -10.59 -3.11 22.41", "H -12.06 -2.10 22.96"]}, "run_times": ["rev-vdW-DF2 relaxation of a molecule in VASP, with the learned potential PET-MAD-S choosing the steps, 4 runs (34 atoms): 273 to 756 s each on 32 vCPUs (AMD EPYC).", "single points of a molecule in VASP, in rev-vdW-DF2, optB88-vdW, BEEF-vdW (34 atoms): 406 s on 32 vCPUs (AMD EPYC).", "single points of a molecule in VASP, in r²SCAN+rVV10 (34 atoms): 473 s on 32 vCPUs (Intel Xeon).", "rev-vdW-DF2 relaxation of a molecule in VASP, with the learned potential PET-MAD-S choosing the steps (2 atoms): 160 s on 8 vCPUs (AMD EPYC).", "single points of a molecule in VASP, in rev-vdW-DF2, optB88-vdW, BEEF-vdW (2 atoms): 206 s on 8 vCPUs (AMD EPYC).", "single points of a molecule in VASP, in r²SCAN+rVV10 (2 atoms): 183 s on 8 vCPUs (AMD EPYC).", "search over packings with the learned potential PET-MAD-S and D3, 3 runs (90 to 106 atoms): 669 to 806 s each on 32 vCPUs (AMD EPYC, Intel Xeon).", "rev-vdW-DF2 relaxation in VASP, with the learned potential PET-MAD-S choosing the steps, 7 runs (90 to 106 atoms): 1,433 to 5,105 s each on 32 vCPUs (AMD EPYC, Intel Xeon).", "rev-vdW-DF2 relaxation in VASP, with the learned potential PET-MAD-S choosing the steps, 12 runs (16 to 49 atoms): 523 to 2,357 s each on 16 vCPUs (AMD EPYC, Intel Xeon).", "single points in VASP, in rev-vdW-DF2, optB88-vdW, BEEF-vdW, 4 runs (90 to 106 atoms): 2,560 to 3,958 s each on 32 vCPUs (AMD EPYC, Intel Xeon).", "single points in VASP, in rev-vdW-DF2, optB88-vdW, BEEF-vdW, 8 runs (16 to 49 atoms): 1,184 to 2,850 s each on 16 vCPUs (AMD EPYC, Intel Xeon).", "single points in VASP, in r²SCAN+rVV10, 6 runs (16 to 106 atoms): 2,075 to 6,476 s each on 32 vCPUs (AMD EPYC, Intel Xeon).", "single points in VASP, in rev-vdW-DF2, with spin, 2 runs (90 to 106 atoms): 1,011 to 1,915 s each on 32 vCPUs (AMD EPYC).", "search over packings with the learned potential PET-MAD-S and D3 (49 atoms): 171 s on 16 vCPUs (Intel Xeon).", "single points in VASP, in rev-vdW-DF2, with spin (49 atoms): 931 s on 16 vCPUs (AMD EPYC)."]}